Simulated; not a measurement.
{"property": "nucleation of a metal on a surface: a small cluster, flat against heaped", "metal": "Ti", "atoms": 4, "substrate": "α-cristobalite SiO₂(101) with 4.9 F per nm²", "series": ["Ti clusters on α-cristobalite SiO₂(101) with 4.9 F per nm², by the number of atoms", "Clusters of 4 atoms on α-cristobalite SiO₂(101) with 4.9 F per nm², by the metal", "Clusters of 4 Ti atoms, by the substrate"], "slab": "The slab was cut from the bulk crystal, with two sheets of tetrahedra. Its lowest layers are held at the bulk's places, and their cut bonds are capped with H. Its top was annealed with the learned potential PET-MAD-S 1.6, and r²SCAN+rVV10 then chose among several forms. Its cell has 104 atoms.", "method": "Plane-wave PAW DFT, with a dipole correction, a 2×2 k-mesh and 0.03 eV of Gaussian smearing, from which the energies are extrapolated to none. r²SCAN+rVV10 (cutoff 570 eV) chose the structures. PBEsol (510 eV) and rev-vdW-DF2 (510 eV) relaxed those again wherever they give a value, with no wider search. All are on r²SCAN+rVV10's lattice. HSE06+D3(BJ) (510 eV) gives single points on r²SCAN+rVV10's structures. In the DFT code each final energy had a search for lower electronic states with collinear spins, which doesn't try every magnetic order. There is no spin–orbit, zero-point or thermal term, and no vibrations were calculated. The free atom is in each method's lowest state, which needn't be the real atom's.", "search": "The learned potentials PET-MAD-S v1.6.0 and PET-OMat-S v1.0.0 (with D3) and a third one relaxed 450 random, grown and altered starts, and any that split or came within 4.3 Å of its periodic image was dropped. r²SCAN+rVV10 at 450 eV on a 1×1 k-mesh shifted off Γ began to relax 19 of their low structures, and went on with 9, of which 4 had the full settings. A potential also chose some of the relaxations' steps, but every structure here ends on DFT's own forces (at most 0.06 eV/Å, or 0.08 in the other relaxed methods).", "definitions": "A cluster is heaped if an atom sits on top of others, or stands over 1.2 Å above one and clearly further from the slab, so an upright one counts. Any other is called flat, and can be tilted, puckered or even three-dimensional. Either may be a saddle. One under which a bond of the slab has parted counts apart, as reacted. Reactions, alloying and defects weren't searched for. But for their difference, the energies are of the lower of flat and heaped, and a positive binding is a gain.", "known_errors": "This method missed our own marks against measurements. In r²SCAN+rVV10, dimers' binding on metals had a median error of 47% (0.09 eV; always guessing the measured median gives 34%), too strong in 6 of 14, with the right sign in 10 of 11 changes over 0.1 eV. Lone atoms' binding, nearly all on metals, had a median error of 26% (0.53 eV; always guessing the measured median gives 15%), too strong in 21 of 26, with the right sign in 48 of 62 changes over 0.1 eV. Whether the flat cluster of six is the lower gave the observed wetting in 50 of 59 pairs, and wrongly said 'wets' in 9 and 'does not wet' in 0, while guessing that metals alone are wetted gets 50. No nitride, silica or passivated face was among these. A search of twice the effort from another seed, on 25 random pairs of this sort, ended over 0.1 eV lower for 8 of 129 structures and as much higher for 1 (by at most 1.2 eV, or 11% of that one's binding against free atoms). It found 6 forms that the first hadn't, and missed 3. With a denser mesh (and a metal one layer thicker) or a wider sheet, the binding per atom of 12 clusters of four against free atoms moved by at most 0.09 eV (2%). Heaped less flat moved by at most 0.11 eV (10% of its mean size), but for one case whose new search missed the lowest heap, by 2.0 eV.", "doubts": ["Some of these results are doubtful; see the notes after them."], "note": "Its flat form's atoms differ in height by 1.8 Å, so that form isn't a level layer.", "energies_eV": {"heaped less flat, for the whole cluster (positive if flat is lower)": {"r²SCAN+rVV10": 0.16, "HSE06+D3(BJ)": 0.36}, "binding per atom, against lone adatoms": {"r²SCAN+rVV10": 2.29, "PBEsol": 3.23, "HSE06+D3(BJ)": 1.86}, "binding of the last atom, against a lone adatom": {"r²SCAN+rVV10": 3.41, "PBEsol": 4.54}, "energy per atom over the bulk metal": {"r²SCAN+rVV10": 2.33, "PBEsol": 2.36}, "binding per atom, against free atoms": {"r²SCAN+rVV10": 2.55, "PBEsol": 3.46, "HSE06+D3(BJ)": 2.23}, "binding against two clusters, of 2 and 2 atoms": {"r²SCAN+rVV10": 2.7, "PBEsol": 3.2, "HSE06+D3(BJ)": 2.5}}, "agreement_on_the_sign": {"heaped less flat, for the whole cluster (positive if flat is lower)": "all 2 methods agree", "binding per atom, against lone adatoms": "all 3 methods agree"}, "changes_of_form": ["In PBEsol the flat cluster became heaped.", "In rev-vdW-DF2 the flat cluster reacted with the surface.", "The methods' values for the flat cluster are of unlike magnetic states, whose atoms' moments sum to 5.8 μB in r²SCAN+rVV10, 0.0 μB in PBEsol, 0.2 μB in rev-vdW-DF2 and 5.8 μB in HSE06+D3(BJ)."], "reacted_over_the_lowest_intact_in_r²SCAN+rVV10_eV": -2.2, "structures_in_r²SCAN+rVV10": {"surface_cell_ang": [[12.86, 0.0], [-2.05, 12.69]], "flat": {"shape": "three-dimensional", "raised_atoms": 0, "distances_between_neighbours_ang": [2.33, 2.37, 2.61, 2.71, 2.72, 3.27], "each_atom's_nearest_in_the_slab_ang": ["O 2.29, O 2.31, O 2.38, Si 2.59", "O 2.03", "F 2.07", "F 2.13"], "heights_over_the_clean_slab's_highest_atom_but_H_ang": [-0.59, 0.2, 0.95, 1.25], "largest_move_of_a_slab_atom_but_H_ang": 1.44, "bader_charge_e": 2.55, "atoms'_Hirshfeld_moments_muB": [1.4, 1.2, 1.6, 1.6], "moment_of_the_cell_muB": 6.0, "highest_filled_and_lowest_empty_level_on_the_mesh_from_the_vacuum_eV": [-3.77, -2.64], "binding_within_the_cluster_lifted_off_and_frozen_eV": 6.43, "binding_of_that_frozen_cluster_to_the_slab_eV": 3.76, "distance_to_its_periodic_image_ang": 10.3, "atoms_from_its_middle_ang": ["Ti -0.96 0.60 -1.04", "Ti 1.22 -0.81 -0.25", "Ti 0.53 1.59 0.50", "Ti -0.78 -1.38 0.79"], "nearest_slab_atoms_ang": ["O 1.25 -1.65 -2.09", "F 2.10 2.38 -0.59", "F -1.81 -2.71 -0.51", "O -2.79 1.74 -1.82", "O -0.54 1.74 -3.00", "O -1.53 -1.19 -2.50", "Si -0.45 -2.18 -1.59", "Si 0.98 2.00 -2.01", "Si -1.93 2.54 -3.00", "F 4.03 -0.67 -1.06", "Si 1.88 -0.65 -3.20", "O 2.01 0.87 -2.71", "Si -4.22 0.96 -1.89"]}, "heaped": {"shape": "three-dimensional", "raised_atoms": 1, "distances_between_neighbours_ang": [2.38, 2.49, 2.55, 2.56, 2.57, 2.59], "each_atom's_nearest_in_the_slab_ang": ["F 2.04", "O 2.15", "F 2.43, O 2.54, F 2.65", "F 4.17"], "heights_over_the_clean_slab's_highest_atom_but_H_ang": [1.12, 0.72, 0.57, 2.74], "largest_move_of_a_slab_atom_but_H_ang": 1.65, "atoms'_Hirshfeld_moments_muB": [0.7, 0.7, 1.3, 1.3], "moment_of_the_cell_muB": 4.0, "highest_filled_and_lowest_empty_level_on_the_mesh_from_the_vacuum_eV": [-3.38, -2.49], "binding_within_the_cluster_lifted_off_and_frozen_eV": 7.0, "binding_of_that_frozen_cluster_to_the_slab_eV": 3.04, "distance_to_its_periodic_image_ang": 10.3, "atoms_from_its_middle_ang": ["Ti -1.56 0.06 -0.16", "Ti 0.53 1.36 -0.57", "Ti 0.59 -1.19 -0.72", "Ti 0.44 -0.23 1.45"], "nearest_slab_atoms_ang": ["F -2.52 -0.18 -1.95", "O 0.43 1.99 -2.62", "F 2.47 -2.61 -1.31", "Si -1.08 0.97 -2.46", "O 1.41 -1.30 -3.12", "F -0.81 -3.18 -1.79", "Si 2.78 -2.11 -2.80"]}, "reacted": {"shape": "planar", "distances_between_neighbours_ang": [2.32, 2.46, 2.65, 2.66, 2.76], "each_atom's_nearest_in_the_slab_ang": ["F 1.92, F 1.97", "F 2.08, O 2.25, O 2.30", "O 2.13", "F 2.01"], "heights_over_the_clean_slab's_highest_atom_but_H_ang": [1.11, -0.15, 0.74, 1.05], "slab_bonds_parted": {"F–Si": 2}, "largest_move_of_a_slab_atom_but_H_ang": 3.43, "bader_charge_e": 3.31, "atoms'_Hirshfeld_moments_muB": [0.9, 0.0, 1.9, 1.0], "moment_of_the_cell_muB": 4.0, "highest_filled_and_lowest_empty_level_on_the_mesh_from_the_vacuum_eV": [-3.86, -2.97], "distance_to_its_periodic_image_ang": 8.8, "atoms_from_its_middle_ang": ["Ti -1.99 0.55 0.42", "Ti -0.09 1.00 -0.84", "Ti 2.11 -0.18 0.05", "Ti -0.02 -1.37 0.36"], "nearest_slab_atoms_ang": ["F -0.97 2.16 0.64", "F -1.77 -1.18 1.33", "O 2.52 -0.54 -2.01", "O 0.00 -0.24 -2.71", "O -1.25 2.54 -2.09", "Si 0.98 -1.43 -1.93", "Si -2.67 1.56 -1.91", "O 1.13 2.81 -2.96", "Si -0.36 3.44 -3.09", "F -2.76 -2.65 -1.07", "Si -1.36 -0.50 -3.60"]}}, "states_in_HSE06+D3(BJ)": {"flat": {"moment_of_the_cell_muB": 6.0, "highest_filled_and_lowest_empty_level_on_the_mesh_from_the_vacuum_eV": [-4.08, -2.32]}, "heaped": {"moment_of_the_cell_muB": 4.0, "highest_filled_and_lowest_empty_level_on_the_mesh_from_the_vacuum_eV": [-3.73, -2.21]}, "clean slab": {"band_edges_from_the_vacuum_on_a_2x2_mesh_through_Gamma_eV": [-10.29, -2.06]}, "D3's_part_of_heaped_less_flat_which_can_jump_with_coordination_eV": 0.29}, "lone_adatom": {"binding_against_the_free_atom_eV": {"r²SCAN+rVV10": 0.25, "PBEsol": 0.23, "rev-vdW-DF2": 0.28, "HSE06+D3(BJ)": 0.37}, "in_r²SCAN+rVV10": {"each_atom's_nearest_in_the_slab_ang": ["O 2.73"], "heights_over_the_clean_slab's_highest_atom_but_H_ang": [0.97], "largest_move_of_a_slab_atom_but_H_ang": 0.1, "bader_charge_e": 0.18, "atoms'_Hirshfeld_moments_muB": [3.7], "moment_of_the_cell_muB": 4.0, "highest_filled_and_lowest_empty_level_on_the_mesh_from_the_vacuum_eV": [-3.04, -2.44]}}, "free_atom's_unpaired_electrons": {"r²SCAN+rVV10": 4.0, "PBEsol": 4.0, "rev-vdW-DF2": 3.5, "HSE06+D3(BJ)": 2.0}, "bulk_metal_cohesive_energy_eV": {"r²SCAN+rVV10": 4.88, "PBEsol": 5.82, "rev-vdW-DF2": 5.38}, "clean_slab_in_r²SCAN+rVV10": {"band_edges_from_the_vacuum_on_a_2x2_mesh_through_Gamma_eV": [-9.39, -2.32]}, "other_runs": "Those of the lone adatom, the clean slab and the other references are in this pair's record of two atoms, and each smaller cluster's in its own.", "notes_on_the_results": {"doubts": ["Under the flat cluster, a slab atom over 4.5 Å away moved by 0.7 Å, so its energy may include a change of the surface itself.", "With 1, 2, 3 and 4 Ti a reacted structure lies lower in r²SCAN+rVV10, so the intact ones that the energies use are only metastable."]}, "run_times": ["relaxations with a learned potential, and not DFT, 5 runs (108 atoms): 1 to 31 s each on one shared H100.", "search for a cluster's structures on the learned potential PET-MAD-S v1.6.0 (108 atoms): 696 s on 8 vCPUs (Intel Xeon).", "search for a cluster's structures on the learned potential PET-OMat-S v1.0.0 (108 atoms): 608 s on 8 vCPUs (Intel Xeon).", "r²SCAN+rVV10 points of a first look at a cluster, in the DFT code, 9 runs (108 atoms): 248 to 744 s each on 8 vCPUs (AMD EPYC, Intel Xeon).", "r²SCAN+rVV10 points of a first look at a cluster (first steps chosen on PET-MAD-S v1.6.0, corrected to them), in the DFT code, 5 runs (108 atoms): 315 to 726 s each on 8 vCPUs (AMD EPYC 9755, Intel Xeon).", "r²SCAN+rVV10 points of a first look at a cluster (first steps chosen on PET-OMat-S v1.0.0, corrected to them), in the DFT code, 5 runs (108 atoms): 170 to 391 s each on 8 vCPUs (AMD EPYC, AMD EPYC 9755, Intel Xeon).", "r²SCAN+rVV10 points that relax a cluster, in the DFT code, 6 runs (108 atoms): 529 to 2,909 s each on 8 vCPUs (AMD EPYC, AMD EPYC 9755, Intel Xeon).", "r²SCAN+rVV10 points that relax a cluster (first steps chosen on PET-MAD-S v1.6.0, corrected to them), in the DFT code, 2 runs (108 atoms): 668 to 965 s each on 8 vCPUs (Intel Xeon).", "r²SCAN+rVV10 points that relax a cluster (first steps chosen on PET-OMat-S v1.0.0, corrected to them), in the DFT code (108 atoms): 1,078 s on 8 vCPUs (Intel Xeon).", "r²SCAN+rVV10 points that relax a cluster, with the search for lower states (first steps chosen on PET-MAD-S v1.6.0, corrected to them), in the DFT code, 2 runs (108 atoms): 573 to 826 s each on 16 vCPUs (AMD EPYC, AMD EPYC 9755).", "r²SCAN+rVV10 points that relax a cluster, with the search for lower states, in the DFT code, 2 runs (108 atoms): 703 to 2,398 s each on 16 vCPUs (AMD EPYC).", "PBEsol points that relax a cluster, with the search for lower states (first steps chosen on PET-MAD-S v1.6.0, corrected to them), in the DFT code (108 atoms): 2,299 s on 16 vCPUs (Intel Xeon).", "rev-vdW-DF2 points that relax a cluster, with the search for lower states (first steps chosen on PET-MAD-S v1.6.0, corrected to them), in the DFT code (108 atoms): 1,784 s on 16 vCPUs (Intel Xeon).", "rev-vdW-DF2 points that relax a cluster, with the search for lower states, in the DFT code, 3 runs (108 atoms): 684 to 1,333 s each on 16 vCPUs (AMD EPYC, Intel Xeon Platinum 8488C).", "HSE06+D3(BJ) single point of a cluster on its slab, with the search for lower states, in the DFT code, 2 runs (108 atoms): 12,018 to 12,413 s each on 32 vCPUs (Intel Xeon).", "r²SCAN+rVV10 single points of a cluster lifted off its slab, with the search for lower states, in the DFT code, 2 runs (4 atoms): 544 to 1,236 s each on 8 vCPUs (Intel Xeon).", "PBEsol points that relax a cluster, with the search for lower states, in the DFT code (108 atoms): 895 s on 16 vCPUs (Intel Xeon)."]}